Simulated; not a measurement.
{"material": "Pm-3m SmRh(110) on I-43d Sc₄C₃(110)", "family": "metals on semiconductors and insulators", "design": {"substrate": "Sc4C3", "film": "SmRh", "fit": 1}, "method": "One abrupt interface between two stoichiometric slabs in vacuum, at 0 K, with the film strained to the substrate. Indices are on the axes of each space group's standard setting. Each crystal was relaxed beforehand in r²SCAN+rVV10 in VASP. The learned potential PET-MAD ranked its faces and endings, and with D3 chose the arrangement, and but for magnetic metals and some other magnets set the film's thinning and inner displacements and each slab's far face, which DFT holds as they are. r²SCAN+rVV10 in our DFT code (PAW, 480 eV, dipole correction) relaxed up to 6 Å on each side of the interface, and the same atoms of each slab alone, for up to three pairs of endings. The values are those of the pair with the highest work of separation less the cost of its two cuts, which is the potential's less what the bare slabs gain in DFT. Band edges are those of the unstrained bulk crystals in HSE06, plus any spin–orbit shift from r²SCAN in VASP, lined up by the atoms' potentials in each slab's middle, and followed to the interface along any field there.", "check_against_measurements": {"summary": "The barriers were compared with published measurements on 249 pairs, whatever face was measured and with a pair's two barriers related by its measured gap, and were 0.45 eV off for electrons and 0.53 for holes (root mean square), with the largest misses on wide gaps. Their differences between two substrates under one metal beat predicting none, though for electrons only narrowly without the gaps of over 5 eV, but those between two metals on one substrate didn't: they were 0.44 eV off against 0.38, though 70% of those measured at 0.2 eV or more had the right sign. The works were compared with those of 62 pairs, mostly from liquid drops on ceramics or glass and then raised by 28% (the median by which the solid metals' calculated surface energies exceed their liquids' measured surface tensions), and were 0.76 J/m² too high on average, most of all on nitrides, SiC and diamond, and their differences were worse than predicting none (1.04 against 0.54 J/m²). The dipole is unchecked. Where two metals' barriers were calculated to differ by 0.65 eV or more, the measured difference was typically a third of that, so a ranking of metals is the calculation's, and may not hold in real contacts. The 25 electron barriers that were calculated at 0.6 eV or less, with 1.5 eV or more for holes, were 0.5 eV too low on average. About a fifth of the library was added after this comparison: most of its magnets, ordered alloys and semimetals, every crystal of over 24 atoms, and those with Pr, Nd or a noble gas. Eleven electron barriers with those metals, seven of them Cr's, were then 0.77 eV off, or 0.43 without Cr on BN, which was 2.2 eV too low. Three more were stopped unfinished.", "properties": {"electron barrier": {"bar": "missed, with an error in a change of substrate of 0.63 eV, against a bar of 0.40 and 1.31 for predicting no change", "least_change_taken_as_resolved": "0.65 eV"}, "hole barrier": {"bar": "missed, with an error in a change of substrate of 0.80 eV, against a bar of 0.40 and 1.71 for predicting no change", "least_change_taken_as_resolved": "0.8 eV"}}, "failed": {"a barrier's change between two metals on one substrate": "an error of 0.44 eV, against a bar of 0.40 and 0.38 for predicting no change", "work of separation": "an error in a change of 1.04 J/m², against a bar of 0.45 and 0.54 for predicting no change"}}, "warnings": ["The 4f electrons of Sm are held in the core, as for a trivalent atom, by pslibrary's PAW files with an added f projector that was set by agreement with VASP.", "Nothing tests how far the two crystals would react in time, or whether this interface could be grown. Other faces, endings or oxygen contents can give very different values."], "caution": "Some of these results are doubtful; see the notes after them.", "substrate": {"formula": "Sc4C3", "space_group": "I-43d", "lattice_lengths_A": [7.194, 7.194, 7.194], "face": "(110)", "cells_in_the_ending": 1, "outer_planes_before_relaxing": "Sc, Sc at 0.5 Å, C at 1.1 Å, C at 1.8 Å (the cut goes through a plane of Sc₂, and leaves it partly filled, with Sc)", "on_the_relaxed_bare_face": "each element's outermost atom lies at a depth of 0.0 Å for Sc and 0.7 Å for C", "hse06_gap_eV": 0.97, "r2scan_rvv10_gap_without_spin_orbit_coupling_eV": 0.53, "spin_orbit_coupling_included": false, "bare_ionisation_energy_eV": 2.34, "bare_electron_affinity_eV": 1.37}, "film": {"formula": "SmRh", "space_group": "Pm-3m", "lattice_lengths_A": [3.468, 3.468, 3.468], "face": "(110)", "cells_in_the_ending": 1, "outer_planes_before_relaxing": "SmRh, SmRh at 2.5 Å", "on_the_relaxed_bare_face": "each element's outermost atom lies at a depth of 0.0 Å for Sm and 0.3 Å for Rh", "note": "The lattice lengths are the unstrained crystal's, and the bare levels the strained film's.", "bare_work_function_eV": 3.36}, "fit": "2 cells of SmRh(110) on 1 of Sc₄C₃(110), with [1-1-1] along [1-1-1], in 36.6 Å² and 83 atoms; the film is strained by +3.7% and +3.7% in the plane and −3.6% along its normal", "values": {"electron_barrier_eV": 1.11, "hole_barrier_eV": -0.14, "work_of_separation_J_per_m2": 2.36, "shortest_distance_across_A": 2.1, "interface_dipole_eV": 0.88}, "standard_errors": {"work_of_separation_J_per_m2": 0.01, "electron_barrier_eV": 0.21, "hole_barrier_eV": 0.21, "interface_dipole_eV": 0.2, "shortest_distance_across_A": 0.14}, "definitions": {"electron_barrier_eV": "The substrate's conduction edge less the Fermi level.", "hole_barrier_eV": "The Fermi level less the substrate's valence edge.", "work_of_separation_J_per_m2": "The energy to part the interface into two relaxed slabs, with the film still strained.", "shortest_distance_across_A": "The shortest distance between an atom of the substrate and one of the film.", "interface_dipole_eV": "How far joining raises the film's levels against the substrate's, from where a common vacuum level puts them.", "standard_errors": "Rough allowances for tied endings, a field in a slab, charge in r²SCAN's bands or a semimetal's gap on the k-mesh. They aren't statistical, and leave out the method's own error."}, "search": ["the learned potential PET-MAD, with D3's dispersion, relaxed 32 placings of 2 pairs of endings, and has a work of separation of 2.49 J/m² for this one", "Sc₄C₃ ends, before relaxing and in one cell of its face, in Sc, Sc at 0.5 Å, C at 1.1 Å, C at 1.8 Å (the cut goes through a plane of Sc₂, and leaves it partly filled, with Sc)", "SmRh ends, before relaxing and in one cell of its face, in SmRh, SmRh at 2.5 Å", "the potential has no spin, and was given Y in place of Sm"], "other_endings": ["in the same DFT with Sc₄C₃ ending in Sc, ScC at 0.6 Å, C at 1.3 Å, ScC at 2.0 Å (the cut goes through a plane of Sc₂, and leaves it partly filled, with Sc), which ranks 0.03 J/m² behind: electron barrier 0.99 eV, hole barrier −0.02 eV, dipole +0.79 eV and work of separation 2.39 J/m², with a bare ionisation energy of 2.55 eV for Sc₄C₃ and Rh–Sc nearest across (its joined cell's furthest atom, of Sc, moved 1.44 Å; less sure, for charge in r²SCAN's own bands, a negative barrier and a rearranged joined cell)", "another pair of endings ties with the first, in this ranking or in the potential's alone, so its values could have come first"], "bonding": "shortest distance across 2.10 Å (Rh–C, the film's atom first); contacts within 1.17 times their covalent radii and 0.7 Å of both atoms' shortest: Rh–C 2.7 per nm² at 2.10 Å, Rh–Sc 8.2 per nm² at 2.50–2.94 Å, Sm–C 2.7 per nm² at 2.75 Å, Sm–Sc 5.5 per nm² at 2.99–3.08 Å", "structure": {"cell_A": [[6.23, 0.0, 0.0], [-2.077, 5.874, 0.0], [0.0, 0.0, 48.0]], "symbols": "Sc Sc C C C Sc Sc Sc Sc C C C Sc Sc Sc Sc C C C Sc Sc Sc Sc C C C Sc Sc Sc Sc C C C Sc Sc Sc Sc C C C Sc Sc Sc Sc C C C Sc Sc Sc Sc C C C Sc Sc Sc Sc C C C Sc Sc Sm Rh Sm Rh Sm Rh Sm Rh Sm Rh Sm Rh Sm Rh Sm Rh Sm Rh Sm Rh", "substrate_atoms": 63, "positions_from_the_learned_potential_A": [[1.48, 2.6, 7.21], [4.27, 0.55, 7.51], [-0.37, 2.0, 7.94], [2.62, 1.5, 8.61], [2.66, 4.79, 9.03], [0.37, 0.3, 9.27], [4.58, 2.98, 9.51], [1.46, 3.02, 9.91], [3.33, 0.23, 10.31], [-0.54, 4.74, 10.53], [5.7, 1.44, 11.05], [2.55, 2.61, 11.77], [3.39, 4.69, 11.81], [0.21, 3.8, 12.37], [1.24, 0.86, 12.33], [4.36, 1.76, 12.83], [1.56, 5.51, 12.96], [4.67, 4.41, 13.59], [0.52, 1.84, 14.23], [2.29, 3.23, 14.35], [2.49, 0.0, 14.86], [5.6, 0.0, 14.86], [-0.83, 3.23, 15.38], [3.63, 1.84, 15.5], [1.56, 4.41, 16.14], [-1.56, 5.51, 16.77], [1.25, 1.76, 16.9], [4.36, 0.88, 17.41], [3.32, 3.82, 17.41], [0.21, 4.7, 17.92], [-0.52, 2.57, 18.04], [2.6, 1.47, 18.68], [2.6, 4.77, 19.32], [0.21, 0.29, 19.44], [4.57, 2.94, 19.95], [1.45, 2.94, 19.95], [3.32, 0.29, 20.46], [-0.52, 4.77, 20.59], [5.71, 1.47, 21.22], [2.6, 2.57, 21.86], [3.32, 4.7, 21.98], [0.21, 3.82, 22.5], [1.25, 0.88, 22.5], [4.36, 1.76, 23.01], [1.56, 5.51, 23.13], [4.67, 4.41, 23.77], [0.52, 1.84, 24.4], [2.26, 3.24, 24.57], [0.39, 5.83, 25.01], [3.53, 5.86, 24.97], [-0.89, 3.28, 25.58], [3.66, 1.79, 25.49], [1.55, 4.43, 26.39], [-1.6, 5.46, 26.86], [1.17, 1.72, 27.01], [4.36, 0.86, 27.26], [3.36, 3.77, 27.93], [0.14, 4.86, 28.16], [-0.61, 2.63, 28.21], [2.66, 1.34, 28.72], [2.35, 4.4, 29.82], [1.02, 2.51, 29.77], [4.62, 0.83, 29.82], [2.59, 1.4, 40.79], [1.56, 4.32, 40.57], [2.6, 5.8, 38.5], [-0.52, 5.79, 38.59], [2.59, 1.39, 36.24], [1.55, 4.33, 36.24], [2.61, 5.76, 34.0], [-0.63, 5.74, 33.97], [2.51, 1.29, 31.98], [1.32, 4.61, 31.61], [4.67, 4.33, 40.79], [5.72, 1.39, 40.57], [0.52, 2.86, 38.5], [3.63, 2.86, 38.59], [4.67, 4.33, 36.24], [5.71, 1.39, 36.24], [0.49, 2.97, 33.99], [3.69, 2.92, 33.95], [4.48, 4.32, 31.42], [-0.53, 1.53, 31.94]], "relaxed_positions_A": [[1.48, 2.6, 7.21], [4.27, 0.55, 7.51], [-0.37, 2.0, 7.94], [2.62, 1.5, 8.61], [2.66, 4.79, 9.03], [0.37, 0.3, 9.27], [4.58, 2.98, 9.51], [1.46, 3.02, 9.91], [3.33, 0.23, 10.31], [-0.54, 4.74, 10.53], [5.7, 1.44, 11.05], [2.55, 2.61, 11.77], [3.39, 4.69, 11.81], [0.21, 3.8, 12.37], [1.24, 0.86, 12.33], [4.36, 1.76, 12.83], [1.56, 5.51, 12.96], [4.67, 4.41, 13.59], [0.52, 1.84, 14.23], [2.29, 3.23, 14.35], [2.49, 0.0, 14.86], [5.6, 0.0, 14.86], [-0.83, 3.23, 15.38], [3.63, 1.84, 15.5], [1.56, 4.41, 16.14], [-1.56, 5.51, 16.77], [1.25, 1.76, 16.9], [4.36, 0.88, 17.41], [3.32, 3.82, 17.41], [0.21, 4.7, 17.92], [-0.52, 2.57, 18.04], [2.6, 1.47, 18.68], [2.6, 4.77, 19.32], [0.21, 0.29, 19.44], [4.57, 2.94, 19.95], [1.45, 2.94, 19.95], [3.32, 0.29, 20.46], [-0.52, 4.77, 20.59], [5.71, 1.47, 21.22], [2.6, 2.57, 21.86], [3.32, 4.7, 21.98], [0.21, 3.82, 22.5], [1.25, 0.88, 22.5], [4.36, 1.76, 23.01], [1.56, 5.51, 23.13], [4.67, 4.41, 23.77], [0.52, 1.84, 24.4], [2.26, 3.24, 24.58], [0.39, 5.84, 25.02], [3.53, 5.84, 24.98], [-0.89, 3.29, 25.58], [3.66, 1.8, 25.52], [1.58, 4.46, 26.39], [-1.56, 5.45, 26.84], [1.17, 1.72, 27.02], [4.38, 0.86, 27.28], [3.36, 3.77, 27.92], [0.17, 4.86, 28.17], [-0.57, 2.61, 28.25], [2.68, 1.38, 28.69], [2.26, 4.49, 29.76], [1.07, 2.54, 29.79], [4.57, 0.9, 29.86], [2.65, 1.33, 40.98], [1.62, 4.26, 40.76], [2.65, 5.74, 38.69], [-0.47, 5.73, 38.79], [2.65, 1.33, 36.44], [1.61, 4.26, 36.44], [2.68, 5.71, 34.11], [-0.56, 5.67, 34.14], [2.47, 1.26, 32.09], [1.22, 4.64, 31.58], [4.72, 4.27, 40.98], [5.77, 1.32, 40.76], [0.57, 2.8, 38.69], [3.69, 2.79, 38.79], [4.72, 4.26, 36.44], [5.76, 1.33, 36.44], [0.52, 2.95, 34.12], [3.73, 2.87, 34.11], [4.45, 4.29, 31.41], [-0.56, 1.55, 32.01]], "largest_force_eV_per_A": 0.027}, "notes_on_the_results": {"known_limit": "Against measurements of liquid metals on crystals with a gap, this method's works of separation did worse than predicting no change. They are those of ideal, clean faces, and can be many times the measured ones, above all on diamond, SiC and nitrides. Where our DFT code holds a lanthanide's 4f shell in the core, it uses pslibrary's PAW files with an added f projector. That projector was set by agreement with VASP, so a repeat in VASP isn't wholly independent. ", "warnings": ["Alone, the slab of Sc₄C₃ has states deep in its gap, as a face that isn't fully reconstructed does. Its bare levels, the dipole and the work may therefore be far from a real surface's, and so may the line-up where the crystals hardly bond.", "The Fermi level has reached r²SCAN's own valence band, whose carriers hold it back, so the barriers are less sure. The edges are read just behind the relaxed atoms.", "A negative barrier's size isn't reliable, since the edges were corrected after the charge had settled, and the k-mesh misses the band's extremum. It means that there is little or no barrier, and that the other is about the gap.", "The joined cell has rearranged, moving an atom of Sc in Sc₄C₃ by 1.6 Å, and another search could end elsewhere."]}, "run_times": ["structure search with the learned potential PET-MAD and D3 (83 atoms): 127 s on 16 vCPUs (Intel Xeon).", "r²SCAN+rVV10 potentials and edges of a bulk crystal in our DFT code (14 atoms): 11 s on 16 vCPUs (Intel Xeon).", "HSE06 band edges of a bulk crystal in our DFT code (14 atoms): 14 s on 16 vCPUs (AMD EPYC).", "r²SCAN+rVV10 relaxation of a slab in our DFT code, 4 runs (20 to 83 atoms): 37 to 384 s each on 16 vCPUs (AMD EPYC, Intel Xeon).", "r²SCAN+rVV10 single point of a slab in our DFT code, 4 runs (20 to 83 atoms): 18 to 415 s each on 16 vCPUs (AMD EPYC, Intel Xeon).", "r²SCAN+rVV10 relaxation of a slab in our DFT code (63 atoms): 303 s on 16 vCPUs (AMD EPYC).", "r²SCAN+rVV10 single point of a slab in our DFT code (63 atoms): 240 s on 16 vCPUs (AMD EPYC)."]}